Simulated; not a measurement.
{"formula": "TiTaInC", "space_group": "P-3m1", "property": "plasma frequency and Fermi velocity", "method": {"name": "r²SCAN", "program": "The DFT code and BoltzTraP2 26.3.1", "known_error": "In our tests on 28 metals, its plasma frequencies missed the measured ones by 13% in the median and were mostly too high, most of all in the magnets Fe and FeSn, at 1.7 and 2.6 times the measured."}, "notes": ["BoltzTraP2 interpolated the bands from 1365 irreducible k-points. The sums over the Fermi surface are at 300 K, without spin–orbit coupling. The plasma frequency is Drude's, unscreened. All electrons are taken to have one mean free path λ, which isn't calculated. Correlations that make electrons heavier are left out."], "values": {"plasma_frequency_eV": 2.87, "rms_fermi_velocity_1e5_m_per_s": 4.04, "resistivity_times_mean_free_path_1e-16_ohm_m2": 25.5, "lowest_plasma_frequency_eV": 1.29, "highest_plasma_frequency_eV": 3.39, "resistivity_times_mean_free_path_along_best_axis_1e-16_ohm_m2": 18.2, "resistivity_times_mean_free_path_along_worst_axis_1e-16_ohm_m2": 131}, "structure": {"cell": {"a": 3.139, "c": 14.304}, "sites": [["Ti", "2d", "1/3", "2/3", 0.0776], ["Ta", "2d", "1/3", "2/3", 0.4155], ["In", "2d", "1/3", "2/3", 0.7551], ["C", "1a", 0, 0, 0], ["C", "1b", 0, 0, 0.5]], "relaxed_in": "r²SCAN", "starting_structure": "a guess, made by putting other elements into a structure that a learned potential had relaxed, and scaling its cell"}, "ground_state": {"method": "r²SCAN", "program": "dft", "energy_above_hull_meV_per_atom": 24, "magnetic_order": "none"}, "notes_on_the_results": {"notes": ["The plasma frequency is 3.39 eV in the ab plane and 1.29 along c, with a root mean square of 2.87. On their own k-mesh, these sums have 0.29 states per eV and atom at the Fermi level.", "The resistivity times λ is 18.2 × 10⁻¹⁶ Ω m² in the ab plane and 131 along c, with a harmonic mean of 25.5."]}, "run_times": {"this_property": ["r²SCAN single point with band energies (8 atoms, 441 k-points, bands at 100 k-points): 18 s on 4 vCPUs (Intel Xeon).", "r²SCAN single point with band energies, 6 runs (8 atoms, 441 k-points): from 5 s (bands at 181 k-points) to 20 s (bands at 320 k-points) on 16 vCPUs, summing to 61 s.", "BoltzTraP2, band interpolation and Boltzmann transport, 4 runs (8 atoms, 5 bands): from 4 s (100 irreducible k-points) to 12 s (1,365 irreducible k-points) on 4 vCPUs (Intel Xeon), summing to 27 s.", "Together these used 19 vCPU-minutes."]}}